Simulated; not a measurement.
{"formula": "SmH2Br", "space_group": "R-3m", "property": "Bader charges", "method": {"name": "r²SCAN+rVV10, with Bader's analysis of the density", "program": "our DFT code", "known_error": "In our tests on ten compounds of lanthanides with 4f in the core, our DFT code's charge on the lanthanide was 0.03 to 0.08 e higher than VASP's, and no other element's differed by more."}, "notes": ["A Bader charge is not an oxidation state: in a salt it's usually smaller, and in an alloy it also counts how the atoms share the space.", "Our own script averages the atoms' charges, and gives any maximum of the density on a bond between two like atoms of a non-metal or metalloid to those atoms.", "The remaining notes are on the crystal's structure and ground state.", "Sm is calculated as trivalent, with its 4f electrons held in the core, so their moment and levels are left out. Its PAW file is pslibrary's, regenerated with an added f projector that was set by agreement with VASP.", "Sm's empty 4f level may really lie below the conduction band, and narrow the gap.", "The gap in r²SCAN+rVV10 is usually too narrow, unless a real 4f level lies inside it."], "structure": {"cell": {"a": 3.842, "c": 31.114}, "sites": [["Sm", "6c", 0, 0, 0.1137], ["H", "6c", 0, 0, 0.1871], ["H", "6c", 0, 0, 0.4538], ["Br", "6c", 0, 0, 0.2826]], "relaxed_in": "r²SCAN+rVV10", "starting_structure": "a guess, made by putting other elements into another crystal's structure, and relaxing or resizing it with learned potentials"}, "values": {"mean_charges_e": {"Sm": 1.9, "H": -0.62, "Br": -0.65}, "mean_basin_volumes_Å3": {"Sm": 16.7, "H": 8.0, "Br": 33.5}}, "ground_state": {"method": "r²SCAN+rVV10", "program": "our DFT code", "energy_above_hull_meV_per_atom": 0, "magnetic_order_without_4f_moments": "none"}, "run_times": {"this_property": ["Our DFT code, r²SCAN+rVV10 single point with Bader charges (8 atoms, 432 k-points): 20 s on 4 vCPUs (Intel Xeon)."]}}